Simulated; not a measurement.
{"formula": "Pb2OsO5", "space_group": "Immm", "property": "orbital make-up of the electronic states", "method": {"name": "r²SCAN, with Löwdin's projections of the states", "program": "our DFT code", "known_error": "In our tests on 61 crystals, our DFT code and VASP agreed within 0.05 eV on a centre and 1 point on a share nine times in ten, but another choice of orbitals often changes a share by 10 to 60% of itself, and typically moves a centre by 0.1 eV, or by 0.3 for an early metal's d and 0.7 for a metal's p."}, "notes": ["Our DFT code projects the states on free atoms' orbitals, made orthogonal by Löwdin's method, and our own script averages over energy, so counts and shares are approximate.", "A shell's centre is the mean energy of the middle 80% of its filled states, over all its element's atoms, and its marks are the means around their 10% and 90% points. Its count includes its share of the bonds, so a formally empty shell has one too.", "What a shell has below the lowest energy that is counted, as in the 2s bands of N, O and F, is left out, so its count can be short.", "Energies are from the Fermi level, and states are counted down to −12 eV, or −17 for Pb 6s. A shell may have gaps between its marks, so its centre is a mean and needn't be a level. Weight in a distant band can pull a mark far out, and the centre too.", "Densities of states are of both spins, and are converged to about 5%, except beside narrow peaks and in dips. Those at the Fermi level are averaged over about 0.1 eV, so beside a steep edge they take in its tail.", "The rest of the states lies in shells that aren't named, such as most elements' outer s, or in no orbital, as between the atoms. Most metals' empty p shells aren't projected on, so their neighbours' counts and shares take in part of that weight.", "These states are calculated without spin–orbit coupling, which would split Os 5d and Pb 6p.", "The remaining notes are on the crystal's structure and ground state.", "Without a U, r²SCAN can turn an insulating oxide or halide with moments into a metal.", "The magnetic orders were compared without spin–orbit coupling, which is strong on Os, and can change which is lowest.", "r²SCAN can give a metal moments that are too large, or that the real one lacks, and can choose the wrong order."], "structure": {"cell": {"a": 3.818, "b": 5.825, "c": 10.287}, "sites": [["Pb", "4i", 0, 0, 0.331], ["Os", "2a", 0, 0, 0], ["O", "2b", 0, 0.5, 0.5], ["O", "8l", 0, 0.227, 0.1369]], "relaxed_in": "r²SCAN", "starting_structure": "a guess, made by putting other elements into another crystal's structure, and relaxing or resizing it with learned potentials"}, "values": {"filled_shells": {"Pb 6s": {"electrons_per_atom": 1.7, "centre_eV": -6.63, "lower_mark_eV": -8.8, "upper_mark_eV": -1.4}, "Pb 6p": {"electrons_per_atom": 0.9, "centre_eV": -4.3, "lower_mark_eV": -7.1, "upper_mark_eV": -1.3}, "Os 5d": {"electrons_per_atom": 5.2, "centre_eV": -4.87, "lower_mark_eV": -7.9, "upper_mark_eV": -0.3}, "O 2p": {"electrons_per_atom": 4.9, "centre_eV": -4.07, "lower_mark_eV": -7.4, "upper_mark_eV": -1.6}}, "states_at_the_fermi_level_per_eV_per_atom": 0.38, "mean_states_per_eV_per_atom_in_ranges_from_the_fermi_level": {"−1.5 to 0 eV": 0.32, "−0.3 to 0 eV": 0.46, "0 to 0.3 eV": 0.3, "0 to 1.5 eV": 0.3}, "shares_at_the_fermi_level_percent": {"Os 5d": 44, "O 2p": 43, "Pb 6p": 7, "Pb 6s": 4, "the rest": 2}, "states_at_the_fermi_level_per_eV_per_atom_of_its_element": {"Pb 6s": 0.065, "Pb 6p": 0.11, "Os 5d": 1.33, "O 2p": 0.26}}, "ground_state": {"method": "r²SCAN", "program": "our DFT code", "energy_above_hull_meV_per_atom": 0, "magnetic_order": "antiferromagnetic"}, "notes_on_the_results": {"notes": ["Within 1.5 eV of the Fermi level the density of states, per eV and atom and averaged over about 0.1 eV, is highest (0.51) at −0.25 eV. It stays above half of that from −0.53 to +0.23 eV. Within 1.5 eV of the Fermi level it is lowest (0.17) at −0.85 eV."]}, "run_times": {"this_property": ["Our DFT code, r²SCAN single point with density of states (16 atoms, 294 k-points, 1,584-point k-mesh for the density of states, spin-polarised): 2.5 min on 16 vCPUs (Intel Xeon)."]}}